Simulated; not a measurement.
{"formula": "Hf2(AsO4)2(SO4)", "space_group": "Cc", "property": "surface energy and band edges", "of": {"face": "(1 1 1)", "terminations": ["O, with Hf2O at 0.14 Å, O at 0.25 Å and O at 0.33 Å beneath it as cut", "O, with Hf2O3 at 0.13 Å beneath it as cut"]}, "method": {"name": "r²SCAN on a slab", "program": "dft"}, "notes": ["The cut breaks 6.8 Hf–O (2.00 to 2.16 Å) bonds per nm², for the two new faces together.", "The slab's two sides differ, so its energy and stress are their means, and any pair of numbers is in the order of the terminations.", "The slab is bare and stoichiometric. A learned potential (PET-OMat) chose its cut.", "The values leave out spin–orbit coupling.", "The remaining notes are on the crystal's structure and ground state.", "The gap in r²SCAN is typically 20 to 30% too narrow, by our tests."], "caution": "Some of these results are doubtful; see the notes after them.", "structure": {"cell": {"a": 15.705, "b": 9.029, "c": 9.437, "beta": 124.31}, "sites": [["Hf", "4a", 0, 0.2501, 0], ["Hf", "4a", 0.2172, 0.2498, 0.6451], ["As", "4a", 0.1126, 0.037, 0.8248], ["As", "4a", 0.4696, 0.1077, 0.8232], ["S", "4a", 0.248, 0.3883, 0.3173], ["O", "4a", 0.039, 0.0668, 0.1501], ["O", "4a", 0.0359, 0.1429, 0.8518], ["O", "4a", 0.0721, 0.3274, 0.5059], ["O", "4a", 0.1608, 0.3192, 0.1597], ["O", "4a", 0.1929, 0.1435, 0.8051], ["O", "4a", 0.1862, 0.072, 0.4962], ["O", "4a", 0.2365, 0.3737, 0.4604], ["O", "4a", 0.2557, 0.4541, 0.7874], ["O", "4a", 0.3435, 0.3135, 0.3593], ["O", "4a", 0.369, 0.2072, 0.7838], ["O", "4a", 0.4558, 0.0724, 0.3436], ["O", "4a", 0.4836, 0.1273, 0.6616]], "relaxed_in": "r²SCAN", "starting_structure": "a guess, made by putting other elements into another crystal's structure, and relaxing or resizing it with learned potentials", "slab": {"atoms": 170, "thickness_A": 23.4, "surface_cell": {"a": 9.06, "b": 13.06, "gamma": 89.5}}}, "values": {"mean_surface_energy_J_per_m2": null, "ionisation_energy_eV": null, "electron_affinity_eV": null}, "ground_state": {"method": "r²SCAN", "program": "dft", "energy_above_hull_meV_per_atom": 0, "magnetic_order": "none"}, "notes_on_the_results": {"notes": ["As cut, the slab has an electric field inside, from a polar cut or from charge that passes between its sides, and it wasn't relaxed. Another termination of this face needn't have one. Such a field tilts a slab's levels, and makes its energy depend on its thickness. So its figures are unreliable, and none is given as a value."], "on_the_method": {"known_error": "None applies, since it gives no value."}}, "run_times": {"this_property": ["The learned potential PET-OMat, first guess at the structure, which DFT may not use (34 atoms): 16 s on 4 vCPUs (Intel Xeon).", "The learned potential PET-OMat, screening and relaxations of candidate slabs, 7 runs: from 2.4 min (at most 128 atoms, 1 face) to 17 min (at most 128 atoms, 13 faces) on 16 vCPUs, summing to 46 min.", "r²SCAN single point, 22 runs: from 20 s (34 atoms, 36 k-points) to 21 min (170 atoms, 24 k-points, cell with vacuum) on 16 vCPUs, summing to 90 min.", "r²SCAN relaxation in a fixed cell, 4 runs (4 k-points, cell with vacuum): from 3.0 min (102 atoms, 11 steps) to 13 min (170 atoms, 15 steps) on 16 vCPUs (Intel Xeon), summing to 25 min.", "r²SCAN single point with band energies, 2 runs (170 atoms, 6 k-points, bands at 14 k-points, cell with vacuum): 9.7 to 11 min each on 16 vCPUs (Intel Xeon).", "r²SCAN single point with band energies, 2 runs (34 atoms, bands at 1 k-point): 36 s (2×2×2 k-mesh) and 56 s (16 k-points) on 4 vCPUs (Intel Xeon).", "HSE06 single point with band energies (34 atoms, 2×2×2 k-mesh, bands at 2 k-points): 39 s on 16 vCPUs (AMD EPYC).", "HSE06 single point (102 atoms, 2 k-points, cell with vacuum): 3.6 min on 16 vCPUs (Intel Xeon).", "Together these used 50 vCPU-hours.", "These runs were for 7 cuts of its faces together."]}}